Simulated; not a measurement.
{"series": "Pairs of C on a site of As with a defect on a site of Ga in zinc-blende GaAs, at the charge 0", "what_changes": "the partner", "about": "These values are gathered from the members' own records, and the series may have further members that aren't given here. A pair of members is compared in the methods that have both. The methods disagree on it if two put it in opposite orders, each by more than any stated margin, and it's otherwise too close to tell if one is within that margin. Signs are counted likewise. A percentage is null where the mean size is within the margin. Agreement between methods doesn't show that they're right.", "quantities": [{"quantity": "the relaxation volume, in Å³", "methods_and_checks": ["Plane-wave PAW DFT, from supercells' stresses, with each method on its own lattice. Against measurements, and as a share of their mean size, HSE06 missed the volumes of 12 dopants in Si, Ge, GaAs and diamond by 20% on average, the pressure shifts of 16 levels in Si, Ge, GaAs and InP by 19%, and the traceless dipoles of 6 defects in Si and diamond by 26%, with every clear sign right. Most of those levels' shifts are largely the band's own. No other host was checked, and so no oxide or nitride."], "members": [{"member": "As on a site of Ga", "HSE06": -21.6, "DD-r²SCAN": -20.1, "r²SCAN": -20.0}, {"member": "Si on a site of Ga", "HSE06": -33.8, "DD-r²SCAN": -32.2, "r²SCAN": -32.3}, {"member": "Sn on a site of Ga", "HSE06": -17.6, "DD-r²SCAN": -16.2, "r²SCAN": -16.2}], "agreement": {"margin": 0.7, "all methods": {"on_each_member's_sign": {"agree": 3, "disagree": 0}, "on_each_pair's_order": {"agree": 3, "disagree": 0}}, "DD-r²SCAN against HSE06": {"on_each_member's_sign": {"agree": 3, "disagree": 0}, "on_each_pair's_order": {"agree": 3, "disagree": 0}, "mean_difference": 1.5, "mean_absolute_difference_as_percent_of_the_mean_size": 6.2, "mean_absolute_difference_in_changes_between_members_as_percent_of_their_mean_size": 1.2}, "r²SCAN against HSE06": {"on_each_member's_sign": {"agree": 3, "disagree": 0}, "on_each_pair's_order": {"agree": 3, "disagree": 0}, "mean_difference": 1.5, "mean_absolute_difference_as_percent_of_the_mean_size": 6.2, "mean_absolute_difference_in_changes_between_members_as_percent_of_their_mean_size": 1.2}}}]}